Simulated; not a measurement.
{"material": "P4₂/mnm IrO₂(100) on C222₁ Y₃TaO₇(100)", "family": "metals on semiconductors and insulators", "design": {"substrate": "Y3TaO7", "film": "IrO2", "fit": 1}, "method": "One abrupt interface between two stoichiometric slabs in vacuum, at 0 K, with the film strained to the substrate. Each crystal was relaxed beforehand in r²SCAN+rVV10 in VASP. The learned potential PET-MAD ranked its faces and endings, and with D3 chose the arrangement, and but for a ferromagnet set the film's thinning and inner displacements and each slab's far face, which DFT holds as they are. r²SCAN+rVV10 in our DFT code (PAW, 480 eV, dipole correction) relaxed up to 6 Å on each side of the interface, and the same atoms of each slab alone, for up to three pairs of endings. The values are those of the pair with the highest work of separation less what its two cuts cost in the potential. Band edges are those of the unstrained bulk crystals in HSE06, plus any spin–orbit shift from r²SCAN in VASP, lined up by the atoms' potentials in each slab's middle, and followed to the interface along any field there.", "check_against_measurements": {"summary": "The barriers were compared with published measurements on 249 pairs, whatever face was measured and with a pair's two barriers related by its measured gap, and were 0.45 eV off for electrons and 0.53 for holes (root mean square), with the largest misses on wide gaps. Their differences between two substrates under one metal beat predicting none, though for electrons only narrowly without the gaps of over 5 eV, but those between two metals on one substrate didn't: they were 0.44 eV off against 0.38, though 70% of those measured at 0.2 eV or more had the right sign. The works were compared with those of 62 pairs, mostly from liquid drops on ceramics or glass and then raised by 28% (the median by which the solid metals' calculated surface energies exceed their liquids' measured surface tensions), and were 0.76 J/m² too high on average, most of all on nitrides, SiC and diamond, and their differences were worse than predicting none (1.04 against 0.54 J/m²). The dipole is unchecked. Where two metals' barriers were calculated to differ by 0.65 eV or more, the measured difference was typically a third of that, so a ranking of metals is the calculation's, and may not hold in real contacts. The 25 electron barriers that were calculated at 0.6 eV or less, with 1.5 eV or more for holes, were 0.5 eV too low on average. About a fifth of the library was added after this comparison: most of its magnets, ordered alloys and semimetals, every crystal of over 24 atoms, and those with Pr, Nd or a noble gas. Eleven electron barriers with those metals, seven of them Cr's, were then 0.77 eV off, or 0.43 without Cr on BN, which was 2.2 eV too low. Three more were stopped unfinished.", "properties": {"electron barrier": {"bar": "missed, with an error in a change of substrate of 0.63 eV, against a bar of 0.40 and 1.31 for predicting no change", "least_change_taken_as_resolved": "0.65 eV"}, "hole barrier": {"bar": "missed, with an error in a change of substrate of 0.80 eV, against a bar of 0.40 and 1.71 for predicting no change", "least_change_taken_as_resolved": "0.8 eV"}}, "failed": {"a barrier's change between two metals on one substrate": "an error of 0.44 eV, against a bar of 0.40 and 0.38 for predicting no change", "work of separation": "an error in a change of 1.04 J/m², against a bar of 0.45 and 0.54 for predicting no change"}}, "known_limit": "An outer plane is only partly filled on Y₃TaO₇(100) (which keeps YO of a plane of Y₂O₄). Such a face's bare levels may be far from a real surface's, and so may the line-up where the crystals hardly bond. Against measurements of liquid metals on crystals with a gap, this method's works of separation did worse than predicting no change. They are those of ideal, clean faces, and can be many times the measured ones, above all on diamond, SiC and nitrides. Where a line on other endings gives only their values, their warnings weren't printed. Such an ending may have a field, charge in its bands, next to no gap or rearranged atoms, as about half of those in a test of junctions did.", "warnings": ["Nothing tests whether the two crystals would react, or whether this interface could be grown. Other faces, endings or oxygen contents can give very different values."], "caution": "Some of these results are doubtful; see the notes after them.", "substrate": {"formula": "Y3TaO7", "space_group": "C222_1", "lattice_lengths_A": [7.451, 10.467, 7.424], "face": "(100)", "cells_in_the_ending": 1, "outer_planes_before_relaxing": "YO, YO at 0.6 Å, O₂ at 0.8 Å, YTa₂O₆ at 2.2 Å", "hse06_gap_eV": 5.07, "spin_orbit_coupling_included": true, "bare_ionisation_energy_eV": 5.73, "bare_electron_affinity_eV": 0.67}, "film": {"formula": "IrO2", "space_group": "P4_2/mnm", "lattice_lengths_A": [4.47, 4.47, 3.159], "face": "(100)", "cells_in_the_ending": 1, "outer_planes_before_relaxing": "O, Ir at 0.9 Å, O at 1.7 Å, O at 2.2 Å", "bare_work_function_eV": 6.05}, "fit": "6 cells of IrO₂(100) on 1 of Y₃TaO₇(100), with [01-2] along [001], in 77.7 Å² and 218 atoms; the film is strained by −4.1% and −4.4% in the plane and +5.5% along its normal", "values": {"electron_barrier_eV": 2.98, "hole_barrier_eV": 2.08, "work_of_separation_J_per_m2": 1.29, "shortest_distance_across_A": 1.87, "interface_dipole_eV": 2.4}, "standard_errors": {}, "definitions": {"electron_barrier_eV": "The substrate's conduction edge less the Fermi level.", "hole_barrier_eV": "The Fermi level less the substrate's valence edge.", "work_of_separation_J_per_m2": "The energy to part the interface into two relaxed slabs, with the film still strained.", "shortest_distance_across_A": "The shortest distance between an atom of the substrate and one of the film.", "interface_dipole_eV": "How far joining raises the film's levels against the substrate's, from where a common vacuum level puts them."}, "search": ["the learned potential PET-MAD, with D3's dispersion, relaxed 64 placings of 2 pairs of endings, and has a work of separation of 1.15 J/m² for this one", "Y₃TaO₇ ends, before relaxing and in one cell of its face, in YO, YO at 0.6 Å, O₂ at 0.8 Å, YTa₂O₆ at 2.2 Å", "IrO₂ ends, before relaxing and in one cell of its face, in O, Ir at 0.9 Å, O at 1.7 Å, O at 2.2 Å"], "other_endings": ["in the same DFT with Y₃TaO₇ ending in Y₂, O₄ at 0.5 Å, YTa₂O₆ at 2.0 Å, Y at 2.2 Å, which ranks 0.30 J/m² behind: electron barrier 3.45 eV, hole barrier 1.62 eV, dipole +2.04 eV and work of separation 1.19 J/m²"], "bonding": "shortest distance across 1.87 Å (Ir–O, the film's atom first); contacts within 1.17 times their covalent radii and 0.7 Å of both atoms' shortest: Ir–O 3.9 per nm² at 1.87–2.09 Å, O–Y 7.7 per nm² at 2.16–2.87 Å, O–Ta 1.3 per nm² at 2.35 Å, Ir–Y 1.3 per nm² at 2.87 Å", "structure": {"cell_A": [[7.424, 0.0, 0.0], [0.0, 10.467, 0.0], [0.0, 0.0, 48.0]], "symbols": "O Y Y O O O Y Ta O O O O O O Ta Y O O O O Y Y Y Y O O O O Y Ta O O O O O O Ta Y O O O O Y Y Y Y O O O O Y Ta O O O O O O Ta Y O O O O Y Y Y Y O O O O Y Ta O O O O O O Ta Y O O O O Y Y Y Y O O O O Y Ta O O O O O O Ta Y O O O Y Y O O Ir O O Ir O O Ir O O Ir O O Ir O O Ir O O Ir O O Ir O O Ir O O Ir O O Ir O O Ir O O Ir O O Ir O O Ir O O Ir O O Ir O O Ir O O Ir O O Ir O O Ir O O Ir O O Ir O O Ir O O Ir O O Ir O O Ir O O Ir O O Ir O O Ir O O Ir O O Ir O O Ir O O Ir O O Ir O O Ir O", "substrate_atoms": 110, "positions_from_the_learned_potential_A": [[3.77, 9.03, 7.23], [2.03, 7.79, 7.47], [5.39, 7.5, 7.59], [0.13, 6.5, 7.66], [3.51, 6.34, 7.73], [4.54, 3.68, 8.24], [3.72, 10.34, 9.15], [3.82, 4.97, 9.18], [1.89, 1.14, 9.24], [5.85, 8.8, 9.11], [1.84, 4.64, 9.13], [5.58, 5.99, 9.29], [1.73, 8.83, 9.25], [5.5, 1.01, 9.53], [0.07, 5.37, 9.33], [7.42, 10.43, 9.66], [7.05, 3.77, 10.22], [0.27, 6.44, 10.81], [3.79, 3.91, 10.84], [3.56, 6.52, 10.81], [1.8, 2.71, 10.76], [5.55, 7.63, 11.02], [5.46, 2.42, 11.16], [1.97, 7.98, 11.29], [0.2, 1.31, 11.5], [7.22, 9.14, 11.51], [3.35, 1.37, 11.71], [3.98, 9.22, 11.44], [3.68, 5.2, 12.77], [3.71, 0.0, 12.98], [1.86, 6.69, 12.99], [5.57, 3.78, 12.99], [1.86, 9.76, 12.99], [5.57, 0.7, 12.99], [1.86, 3.88, 12.99], [5.57, 6.58, 12.99], [0.0, 0.0, 13.0], [0.0, 5.23, 13.18], [7.12, 9.13, 14.36], [0.31, 1.34, 14.36], [3.9, 9.18, 14.51], [3.52, 1.29, 14.51], [1.8, 8.03, 14.72], [5.62, 2.43, 14.72], [5.51, 7.67, 14.98], [1.91, 2.8, 14.98], [0.19, 6.52, 15.19], [7.24, 3.95, 15.19], [3.4, 6.57, 15.34], [4.02, 3.9, 15.34], [3.71, 0.0, 16.52], [3.71, 5.23, 16.71], [1.86, 1.45, 16.72], [5.57, 9.01, 16.72], [1.86, 4.53, 16.72], [5.57, 5.94, 16.72], [1.86, 9.12, 16.72], [5.57, 1.35, 16.72], [0.0, 5.23, 16.72], [0.0, 0.0, 16.91], [7.12, 3.9, 18.09], [0.31, 6.57, 18.09], [3.9, 3.95, 18.24], [3.52, 6.52, 18.24], [1.8, 2.8, 18.45], [5.62, 7.67, 18.45], [5.51, 2.43, 18.71], [1.91, 8.03, 18.71], [0.19, 1.29, 18.92], [7.24, 9.18, 18.92], [3.4, 1.34, 19.07], [4.02, 9.13, 19.07], [3.71, 5.23, 20.25], [3.72, 10.46, 20.43], [1.95, 6.67, 20.49], [5.57, 3.8, 20.51], [1.84, 9.75, 20.45], [5.58, 0.73, 20.44], [1.87, 3.89, 20.5], [5.47, 6.59, 20.49], [0.0, 0.02, 20.49], [7.41, 5.22, 20.71], [7.0, 9.07, 21.72], [0.4, 1.35, 21.82], [3.91, 9.15, 21.9], [3.56, 1.38, 21.9], [1.6, 8.0, 22.17], [5.69, 2.43, 22.26], [5.48, 7.65, 22.51], [1.99, 2.88, 22.59], [0.04, 6.42, 22.56], [7.33, 3.89, 22.86], [3.1, 6.66, 23.53], [4.03, 3.98, 23.14], [3.8, 0.14, 23.8], [3.66, 5.19, 24.56], [2.15, 1.62, 24.27], [4.92, 8.73, 24.36], [1.86, 4.54, 24.61], [5.53, 5.9, 24.31], [1.7, 9.42, 23.81], [5.75, 1.12, 23.95], [7.39, 5.12, 24.39], [0.38, 0.56, 24.62], [6.81, 3.98, 25.8], [0.45, 6.88, 25.09], [3.77, 6.53, 26.22], [5.79, 7.56, 25.91], [2.32, 8.15, 25.44], [1.7, 10.11, 26.31], [1.84, 9.88, 40.77], [3.4, 10.3, 39.73], [2.72, 8.63, 38.88], [2.76, 0.72, 38.13], [0.95, 0.67, 37.36], [4.12, 9.29, 36.52], [1.64, 10.16, 35.81], [3.42, 10.26, 34.98], [2.73, 8.62, 34.15], [2.73, 0.77, 33.45], [0.94, 0.68, 32.62], [4.1, 9.3, 31.79], [1.63, 10.19, 31.08], [3.41, 10.31, 30.27], [2.79, 8.62, 29.49], [2.77, 0.86, 28.72], [1.05, 0.62, 27.8], [4.2, 9.1, 26.98], [1.84, 4.65, 40.77], [3.4, 5.07, 39.73], [2.72, 3.4, 38.88], [2.76, 5.96, 38.13], [0.95, 5.9, 37.36], [4.12, 4.05, 36.52], [1.64, 4.92, 35.81], [3.42, 5.03, 34.98], [2.73, 3.39, 34.15], [2.73, 6.0, 33.45], [0.95, 5.89, 32.61], [4.13, 4.04, 31.8], [1.65, 4.89, 31.08], [3.45, 4.98, 30.26], [2.78, 3.32, 29.46], [2.72, 5.92, 28.76], [0.89, 5.9, 28.02], [4.18, 3.9, 26.6], [4.31, 1.16, 40.77], [5.87, 1.58, 39.73], [5.2, 10.37, 38.88], [5.24, 2.47, 38.13], [3.42, 2.41, 37.36], [6.59, 0.57, 36.52], [4.12, 1.43, 35.81], [5.9, 1.54, 34.98], [5.2, 10.37, 34.15], [5.2, 2.51, 33.45], [3.42, 2.42, 32.62], [6.57, 0.6, 31.78], [4.12, 1.49, 31.07], [5.89, 1.58, 30.2], [5.19, 10.36, 29.55], [5.27, 2.48, 28.53], [3.4, 2.54, 27.81], [6.75, 0.34, 26.81], [4.31, 6.39, 40.77], [5.87, 6.81, 39.73], [5.2, 5.14, 38.88], [5.24, 7.7, 38.13], [3.42, 7.65, 37.36], [6.59, 5.8, 36.52], [4.12, 6.67, 35.81], [5.9, 6.77, 34.98], [5.2, 5.13, 34.15], [5.2, 7.75, 33.45], [3.43, 7.64, 32.61], [6.59, 5.77, 31.79], [4.11, 6.64, 31.07], [5.9, 6.73, 30.25], [5.21, 5.03, 29.37], [5.25, 7.76, 28.74], [3.42, 7.58, 28.0], [6.52, 5.96, 27.25], [6.79, 2.9, 40.77], [0.92, 3.32, 39.73], [0.25, 1.65, 38.88], [0.29, 4.21, 38.13], [5.9, 4.16, 37.36], [1.64, 2.31, 36.52], [6.59, 3.18, 35.81], [0.95, 3.28, 34.98], [0.25, 1.64, 34.15], [0.25, 4.26, 33.45], [5.91, 4.15, 32.62], [1.63, 2.32, 31.79], [6.59, 3.2, 31.05], [0.94, 3.25, 30.21], [0.25, 1.62, 29.36], [0.23, 4.17, 28.62], [5.91, 4.18, 27.64], [1.69, 2.25, 27.01], [6.79, 8.14, 40.77], [0.92, 8.56, 39.73], [0.25, 6.88, 38.88], [0.29, 9.45, 38.13], [5.9, 9.39, 37.36], [1.64, 7.54, 36.52], [6.59, 8.41, 35.81], [0.95, 8.52, 34.98], [0.25, 6.88, 34.15], [0.25, 9.49, 33.45], [5.89, 9.39, 32.61], [1.65, 7.54, 31.8], [6.59, 8.4, 31.08], [0.97, 8.53, 30.27], [0.3, 6.82, 29.58], [0.29, 9.53, 28.75], [5.91, 9.49, 27.94], [1.56, 7.6, 27.37]], "relaxed_positions_A": [[3.77, 9.03, 7.23], [2.03, 7.79, 7.47], [5.39, 7.5, 7.59], [0.13, 6.5, 7.66], [3.51, 6.34, 7.73], [4.54, 3.68, 8.24], [3.72, 10.34, 9.15], [3.82, 4.97, 9.18], [1.89, 1.14, 9.24], [5.85, 8.8, 9.11], [1.84, 4.64, 9.13], [5.58, 5.99, 9.29], [1.73, 8.83, 9.25], [5.5, 1.01, 9.53], [0.07, 5.37, 9.33], [7.42, 10.43, 9.66], [7.05, 3.77, 10.22], [0.27, 6.44, 10.81], [3.79, 3.91, 10.84], [3.56, 6.52, 10.81], [1.8, 2.71, 10.76], [5.55, 7.63, 11.02], [5.46, 2.42, 11.16], [1.97, 7.98, 11.29], [0.2, 1.31, 11.5], [7.22, 9.14, 11.51], [3.35, 1.37, 11.71], [3.98, 9.22, 11.44], [3.68, 5.2, 12.77], [3.71, 0.0, 12.98], [1.86, 6.69, 12.99], [5.57, 3.78, 12.99], [1.86, 9.76, 12.99], [5.57, 0.7, 12.99], [1.86, 3.88, 12.99], [5.57, 6.58, 12.99], [0.0, 0.0, 13.0], [0.0, 5.23, 13.18], [7.12, 9.13, 14.36], [0.31, 1.34, 14.36], [3.9, 9.18, 14.51], [3.52, 1.29, 14.51], [1.8, 8.03, 14.72], [5.62, 2.43, 14.72], [5.51, 7.67, 14.98], [1.91, 2.8, 14.98], [0.19, 6.52, 15.19], [7.24, 3.95, 15.19], [3.4, 6.57, 15.34], [4.02, 3.9, 15.34], [3.71, 0.0, 16.52], [3.71, 5.23, 16.71], [1.86, 1.45, 16.72], [5.57, 9.01, 16.72], [1.86, 4.53, 16.72], [5.57, 5.94, 16.72], [1.86, 9.12, 16.72], [5.57, 1.35, 16.72], [0.0, 5.23, 16.72], [0.0, 0.0, 16.91], [7.12, 3.9, 18.09], [0.31, 6.57, 18.09], [3.9, 3.95, 18.24], [3.52, 6.52, 18.24], [1.8, 2.8, 18.45], [5.62, 7.67, 18.45], [5.51, 2.43, 18.71], [1.91, 8.03, 18.71], [0.19, 1.29, 18.92], [7.24, 9.18, 18.92], [3.4, 1.34, 19.07], [4.02, 9.13, 19.07], [3.71, 5.23, 20.25], [3.71, 10.46, 20.43], [1.94, 6.66, 20.48], [5.57, 3.8, 20.5], [1.84, 9.75, 20.45], [5.58, 0.73, 20.45], [1.86, 3.89, 20.5], [5.48, 6.59, 20.49], [-0.0, 0.02, 20.48], [7.4, 5.22, 20.67], [7.0, 9.06, 21.72], [0.39, 1.34, 21.84], [3.92, 9.15, 21.9], [3.55, 1.38, 21.9], [1.61, 8.0, 22.15], [5.67, 2.44, 22.24], [5.47, 7.65, 22.51], [1.98, 2.87, 22.58], [0.05, 6.39, 22.56], [7.33, 3.89, 22.84], [3.11, 6.67, 23.54], [4.03, 3.97, 23.15], [3.78, 0.16, 23.81], [3.68, 5.17, 24.58], [2.12, 1.61, 24.28], [4.95, 8.75, 24.38], [1.86, 4.57, 24.62], [5.53, 5.9, 24.32], [1.73, 9.42, 23.76], [5.72, 1.13, 23.93], [7.41, 5.14, 24.34], [0.33, 0.51, 24.53], [6.82, 3.98, 25.77], [0.41, 6.92, 25.06], [3.78, 6.56, 26.2], [5.78, 7.55, 25.91], [2.32, 8.13, 25.37], [1.69, 10.1, 26.26], [1.82, 9.91, 40.73], [3.38, 10.33, 39.69], [2.7, 8.66, 38.84], [2.74, 0.76, 38.09], [0.93, 0.7, 37.32], [4.1, 9.32, 36.48], [1.62, 10.19, 35.77], [3.4, 10.29, 34.94], [2.7, 8.65, 34.11], [2.7, 0.8, 33.41], [0.91, 0.71, 32.57], [4.07, 9.33, 31.76], [1.6, 10.23, 31.04], [3.39, 10.35, 30.22], [2.75, 8.68, 29.44], [2.79, 0.88, 28.65], [1.07, 0.65, 27.71], [4.18, 9.19, 26.97], [1.82, 4.68, 40.73], [3.38, 5.1, 39.69], [2.7, 3.43, 38.84], [2.74, 5.99, 38.09], [0.93, 5.93, 37.32], [4.1, 4.09, 36.48], [1.62, 4.96, 35.77], [3.4, 5.06, 34.94], [2.7, 3.42, 34.11], [2.7, 6.03, 33.41], [0.93, 5.92, 32.57], [4.12, 4.06, 31.73], [1.65, 4.91, 31.04], [3.44, 5.01, 30.19], [2.75, 3.34, 29.4], [2.73, 5.99, 28.73], [0.91, 5.92, 27.98], [4.19, 3.91, 26.5], [4.29, 1.19, 40.73], [5.85, 1.61, 39.69], [5.18, 10.4, 38.84], [5.21, 2.5, 38.09], [3.4, 2.44, 37.32], [6.57, 0.6, 36.48], [4.09, 1.47, 35.77], [5.88, 1.57, 34.94], [5.18, 10.4, 34.11], [5.18, 2.55, 33.41], [3.4, 2.44, 32.57], [6.55, 0.62, 31.73], [4.11, 1.51, 31.02], [5.88, 1.6, 30.13], [5.21, 10.3, 29.58], [5.25, 2.54, 28.46], [3.39, 2.56, 27.74], [6.73, 0.37, 26.73], [4.29, 6.42, 40.73], [5.85, 6.84, 39.69], [5.18, 5.17, 38.84], [5.21, 7.73, 38.09], [3.4, 7.68, 37.32], [6.57, 5.83, 36.48], [4.09, 6.7, 35.77], [5.88, 6.8, 34.94], [5.18, 5.16, 34.11], [5.18, 7.78, 33.41], [3.4, 7.67, 32.57], [6.58, 5.79, 31.73], [4.11, 6.67, 31.04], [5.89, 6.77, 30.19], [5.21, 5.08, 29.32], [5.25, 7.84, 28.71], [3.42, 7.64, 27.96], [6.52, 5.97, 27.27], [6.77, 2.94, 40.73], [0.9, 3.35, 39.69], [0.23, 1.68, 38.84], [0.27, 4.24, 38.09], [5.88, 4.19, 37.32], [1.62, 2.34, 36.48], [6.57, 3.21, 35.77], [0.93, 3.31, 34.94], [0.23, 1.68, 34.11], [0.23, 4.29, 33.41], [5.89, 4.17, 32.57], [1.62, 2.34, 31.73], [6.58, 3.22, 31.0], [0.93, 3.28, 30.16], [0.25, 1.65, 29.29], [0.23, 4.22, 28.6], [5.95, 4.16, 27.57], [1.64, 2.31, 26.99], [6.77, 8.17, 40.73], [0.9, 8.59, 39.69], [0.23, 6.92, 38.84], [0.27, 9.48, 38.09], [5.88, 9.42, 37.32], [1.62, 7.58, 36.48], [6.57, 8.44, 35.77], [0.93, 8.55, 34.94], [0.23, 6.91, 34.11], [0.23, 9.52, 33.41], [5.87, 9.42, 32.57], [1.63, 7.57, 31.74], [6.58, 8.42, 31.05], [0.94, 8.58, 30.22], [0.3, 6.85, 29.52], [0.29, 9.6, 28.68], [5.91, 9.6, 27.91], [1.56, 7.62, 27.33]], "largest_force_eV_per_A": 0.063}, "notes_on_the_results": {"warnings": ["The interface has rearranged, moving an atom of O in Y₃TaO₇ by 2.1 Å. The work includes that, and another search could end elsewhere."]}, "run_times": ["structure search with the learned potential PET-MAD and D3 (218 atoms): 1,124 s on 16 vCPUs (AMD EPYC).", "r²SCAN+rVV10 potentials and edges of a bulk crystal in our DFT code (22 atoms): 15 s on 16 vCPUs (AMD EPYC).", "HSE06 band edges of a bulk crystal in our DFT code (22 atoms): 13 s on 60 vCPUs (AMD EPYC).", "r²SCAN+rVV10 relaxation of a slab in our DFT code, 5 runs (108 to 218 atoms): 68 to 1,042 s each on 16 vCPUs (AMD EPYC, Intel Xeon).", "r²SCAN+rVV10 single point of a slab in our DFT code, 2 runs (218 atoms): 254 to 261 s each on 60 vCPUs (AMD EPYC).", "r²SCAN+rVV10 single point of a slab in our DFT code, 3 runs (108 to 110 atoms): 100 to 145 s each on 16 vCPUs (AMD EPYC, Intel Xeon)."]}